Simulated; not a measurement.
{"reaction": "Rh(C2H4)(acac) + CH3CH2I → Rh(C2H4)(C2H5)(acac)I", "what": "Oxidative addition in the gas: the metal inserts into the C–I bond of CH3CH2I.", "abbreviations": {"acac": "acetylacetonate, C5H7O2"}, "about": "One reaction of two uncharged molecules in the gas. The first is a precursor for atomic layer or chemical vapour deposition, a fragment of one or the product of its earlier exchanges, and the other a co-reactant, etchant, by-product or radical that it may meet. Such reactions run where doses overlap, and are only analogues of those on a surface. The reaction was listed by rule, so the same pair may react faster in another way, and its molecules may never have been made. Each is taken as a monomer, though some, such as BH3 and many of Al's, dimerise. Formulas show which atoms are joined, and no multiple bonds.", "method": {"program": "PySCF 2.15.1, in Gaussian basis sets with density fitting. Elements beyond Kr have scalar-relativistic core potentials, and lighter ones no relativity.", "search": "The learned potential OrbMol-v2 searched each molecule's shapes, conformers and spins. It sought the path from random guesses with the bonds half made, and by drawing the free molecules together, and followed each saddle down on both sides. Isomers of one complex are taken to interconvert freely.", "structures": "The lowest few forms of each molecule and the lowest path's saddles were relaxed in ωB97X-D3(BJ), in def2-TZVP with def2-SVP on C and H. So were that path's intermediates, and the reactants' complex and the deepest one where the potential binds them by over 34 kJ/mol, in one whole spin. That functional also gave the harmonic vibrations (by finite differences), the dipoles, the Mayer bond orders and the Hirshfeld charges, whose free atoms are spherical, spin-restricted Hartree–Fock ones.", "energies": "Single points on those structures in def2-TZVPD, with no counterpoise correction. ωB97M-V is the main method, and each molecule has the spin that is lowest in it. Open shells are unrestricted, and so is a singlet saddle, pair's complex or molecule with a partly filled d shell, where ωB97X-D3(BJ) finds that lower. Those states were tested for stability only in that functional, from which the others start. The d⁰ molecules of Cr, Ru and Os were tested too, unless a doubt says otherwise, but are taken as open shells only where all four functionals prefer that by 8 kJ/mol or more, since exact exchange favours it. Other singlet molecules are restricted and untested. r²SCAN has no exact exchange, and usually puts barriers too low. Spin–orbit coupling is left out, but for the levels of free O, OH and halogen atoms, which are from separate first-order PBE0 runs in our DFT code.", "thermal_terms": "Ideal gases at 1 bar, of rigid rotors with unscaled harmonic vibrations, each in one conformer. The entropy of modes under about 100 cm⁻¹ is damped by Grimme's formula. All the methods share these terms.", "rates": "Transition-state theory from the free reactants over each saddle, with Eckart's tunnelling. That is in series with their meeting, as hard spheres 5 Å across, and with the products' parting, by detailed balance with such a meeting (or for a single product, with its falling apart at kT/h). They're forward rates, in the limit of high pressure, with any complex in a steady state. An error of 10 kJ/mol changes one eightfold at 300 °C. The shared entropies' error can be tenfold too, and isn't in the spread."}, "known_errors": ["Against measurements on small molecules, ωB97M-V missed three of our five marks. Its reaction enthalpies are off by 7 kJ/mol on average (8%) in 27 cases with no transition metal, which passed, and by 20 (24%) in 14 with one, which missed. Its 16 rates of abstraction are off threefold on average, which passed. Its 12 other rates are off twentyfold, and their changes between like cases by 106%, which missed. The worst are its only two of transition metals: Ti(NMe2)4 with NH3 is ten million times too slow, for no known reason, and Fe(CO)4 with H2, which changes spin, 20,000 times too fast. Its 20 activation energies are off by 7 kJ/mol (42%), which missed. In that order CCSD(T), which lacks that Ti case, is off by 6%, 16%, elevenfold, eightfold and 21%. Four more cases have no calculated rate. Nearly all the rates are of silanes and germanes, and none is of Mo, W, Ru, Rh or Ir, nor of an exchange between centres, a silylation, an addition to an oxo or a transfer of O.", "In 47 random cases with a rate, most of them small, a separate search from other random starts gave one over ten times higher in 1 (2%), by 300,000 times, and over ten times lower in 2.", "DFT refines only the potential's lowest saddle for a stage, unless that fails. "], "molecules": {"Rh(C2H4)(acac)": {"spin": "singlet", "other_spins_over_it_kJ_mol": {"triplet": {"ωB97M-V": 33.1, "PW6B95-D3(BJ)": 39.2, "PBE0-D3(BJ)": 32.6, "r²SCAN-D4": 37.9}}, "charges_e": ["Rh +0.33"], "dipole_D": 1.58, "symmetry_number": 1}, "CH3CH2I": {"spin": "singlet", "reacting_bonds": ["C–I 2.13 Å, order 1.03"], "charges_e": ["C -0.08"], "dipole_D": 1.91, "symmetry_number": 1}, "Rh(C2H4)(C2H5)(acac)I": {"spin": "singlet", "reacting_bonds": ["Rh–C 2.04 Å, order 1.02", "Rh–I 2.58 Å, order 1.00"], "charges_e": ["Rh +0.42"], "dipole_D": 6.22, "symmetry_number": 1}}, "the_parted_bond_in_the_product": "C–I 3.27 Å, order 0.00", "reaction_enthalpy_at_298_K_kJ_mol": {"ωB97M-V": -138.6, "PW6B95-D3(BJ)": -143.0, "PBE0-D3(BJ)": -145.8, "r²SCAN-D4": -174.9, "range": "36.3 kJ/mol, 24% of their mean size", "signs": "agree"}, "of_which_zero_point_kJ_mol": 7.2, "reaction_entropy_at_298_K_J_mol_K": -188.9, "ωB97M-V_reaction_free_energy_at_1_bar_kJ_mol": {"100 °C": -67.6, "200 °C": -48.1, "300 °C": -28.8, "400 °C": -9.5}, "paths": [{"whole_spin": "singlet", "tries": 208, "path": "The lowest found. A lower one may exist.", "stages": [{"saddle_between": "the reactants' complex and the product, by descents on the potential, whose saddle is like this one", "imaginary_mode_cm-1": "302i", "enthalpy_over_the_free_reactants_at_298_K_kJ_mol": {"ωB97M-V": -20.4, "PW6B95-D3(BJ)": -31.3, "PBE0-D3(BJ)": -33.5, "r²SCAN-D4": -54.5, "range": "34.1 kJ/mol, 98% of their mean size", "signs": "agree"}, "of_which_zero_point_kJ_mol": 1.6, "entropy_at_298_K_J_mol_K": -189.7, "parting": ["C–I 2.39 Å, order 0.67"], "forming": ["Rh–C 2.45 Å, order 0.36", "Rh–I 2.58 Å, order 0.73"], "charge_on_the_first_reactants_atoms_e": -0.06, "structure_Å": "Rh 0.00 0.00 0.00; C -1.64 -0.06 -1.33; H -1.57 -1.02 -1.84; H -1.65 0.82 -1.97; C -2.11 0.01 -0.02; H -2.45 -0.90 0.49; H -2.52 0.95 0.37; C 4.09 -0.92 1.06; H 4.65 -1.86 1.17; H 4.58 -0.30 0.29; H 4.13 -0.37 2.01; C 2.65 -1.14 0.67; O 1.97 -0.08 0.55; C 2.18 -2.46 0.48; H 2.90 -3.26 0.63; C 0.87 -2.82 0.13; C 0.54 -4.29 -0.03; H 0.18 -4.46 -1.06; H 1.39 -4.94 0.17; H -0.29 -4.54 0.65; O -0.10 -2.03 -0.08; C 1.04 2.14 2.58; H 1.18 3.23 2.48; H 1.95 1.64 2.25; H 0.87 1.90 3.65; C -0.15 1.66 1.79; H -1.06 2.25 1.92; H -0.39 0.60 2.02; I 0.26 2.54 -0.39"}], "lowest_complexes_found": [{"what": "the reactants' complex", "enthalpy_over_the_free_reactants_at_298_K_kJ_mol": {"ωB97M-V": -101.4, "PW6B95-D3(BJ)": -102.5, "PBE0-D3(BJ)": -105.9, "r²SCAN-D4": -111.1, "range": "9.7 kJ/mol, 9% of their mean size", "signs": "agree"}, "entropy_at_298_K_J_mol_K": -171.9, "parting": ["C–I 2.13 Å, order 1.01"], "forming": ["Rh–C 3.60 Å, order 0.00", "Rh–I 2.57 Å, order 0.61"], "charge_on_the_first_reactants_atoms_e": -0.21}]}], "rates": {"°C": [100, 200, 300, 400], "log10_rate_constant_cm3_per_molecule_and_s": {"ωB97M-V": [-13.5, -14.0, -14.3, -14.4], "PW6B95-D3(BJ)": [-12.0, -12.8, -13.3, -13.6], "PBE0-D3(BJ)": [-11.7, -12.5, -13.1, -13.4], "r²SCAN-D4": [-9.7, -10.3, -11.2, -11.8], "range": [3.8, 3.7, 3.1, 2.6]}, "ωB97M-V_log10_chance_per_collision": [-3.9, -4.4, -4.7, -4.9], "ωB97M-V_limited_at_300_°C_by": "a saddle", "ωB97M-V_tunnelling_factor_at_the_highest_saddle": [1.0, 1.0, 1.0, 1.0]}, "doubts": ["A single product has to lose its energy in collisions, so at a reactor's low pressure the rate can be far lower, or the product may fall apart in another way.", "Only side-on paths were sought, and none by attack on the carbon's back or by radicals.", "Some of these results are doubtful; see the notes after them."], "notes_on_the_results": {"doubts": ["Its highest saddle lies below the free reactants in electronic energy, where transition-state theory overstates the rate. No barrier was sought on the way into the complex before it."]}, "run_times": ["search over shapes, conformers and spins, with the learned potential OrbMol-v2, 2 runs (8 to 21 atoms): 19 to 115 s each on 4 vCPUs (AMD EPYC).", "ωB97X-D3(BJ) relaxations and vibrations, and single points in four functionals, in PySCF (21 atoms): 4,312 s on 8 vCPUs (AMD EPYC).", "ωB97X-D3(BJ) relaxations and vibrations, and single points in four functionals, in PySCF (8 atoms): 100 s on 4 vCPUs (AMD EPYC).", "search over shapes, conformers and spins, with the learned potential OrbMol-v2 (29 atoms): 244 s on 16 vCPUs (AMD EPYC).", "ωB97X-D3(BJ) relaxations and vibrations, and single points in four functionals, in PySCF (29 atoms): 5,609 s on 16 vCPUs (AMD EPYC).", "search for a reaction's path, with the learned potential OrbMol-v2, 2 runs (29 atoms): 1,260 to 1,459 s each on 16 vCPUs (AMD EPYC).", "ωB97X-D3(BJ) saddle search and vibrations, and single points in four functionals, in PySCF (29 atoms): 3,260 s on 16 vCPUs (AMD EPYC).", "ωB97X-D3(BJ) relaxation of a complex, its vibrations, and single points in four functionals, in PySCF (29 atoms): 3,334 s on 16 vCPUs (AMD EPYC)."]}